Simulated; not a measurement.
{"formula": "CoAlCr4S8", "space_group": "F-43m", "property": "altermagnetism and spin splitting", "method": {"name": "r²SCAN", "program": "dft", "known_error": "Its classing of a given order agreed with a second analysis for all 137 antiferromagnets in our tests, so it is as sure as the calculated order and structure."}, "notes": ["These values belong to the calculated collinear order, which may well not be the real one, and another order would have others.", "The remaining notes are on the crystal's structure and ground state.", "r²SCAN's large moments can open a gap in a chalcogenide or pnictide of Fe, Co or Ni that is really a metal, as FeSe is, though a real gap may also be over twice as wide.", "r²SCAN can choose the wrong magnetic order, or give one to a crystal that really has none."], "caution": "The crystal's structure or ground state is in some doubt; see the notes after the results.", "structure": {"cell": {"a": 9.939}, "sites": [["Co", "4a", 0, 0, 0], ["Al", "4c", 0.25, 0.25, 0.25], ["Cr", "16e", 0.6282, 0.6282, 0.6282], ["S", "16e", 0.382, 0.382, 0.382], ["S", "16e", 0.8673, 0.8673, 0.8673]], "relaxed_in": "r²SCAN", "starting_structure": "a guess, made by putting other elements into another crystal's structure, and relaxing or resizing it with learned potentials"}, "values": {"is_altermagnet": false, "largest_spin_moment_within_a_sphere_μB": 2.77}, "ground_state": {"method": "r²SCAN", "program": "dft", "energy_above_hull_meV_per_atom": 0, "magnetic_order": "antiferromagnetic"}, "notes_on_the_results": {"notes": ["In the calculated order, spins are parallel out to 3.42 Å, and opposed in half of the Cr–Cr pairs at 3.60 Å and in 3/4 of the Co–Cr pairs at 4.11 Å. The real crystal's pattern can be another.", "It isn't an altermagnet, since a translation takes one spin's atoms to the other's, which makes the two spins' bands the same at every k-point. None of the orders that were searched is one.", "The remaining notes are on the crystal's structure and ground state.", "In its magnetic order, a distortion strains the crystal by up to 0.5% and shifts atoms by up to 0.06 Å, which is averaged out in the structure that is given."]}}